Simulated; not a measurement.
{"film": "amorphous In–Zn oxide (In:Zn = 1:5)", "defect": "one added F", "series": "Added F atoms in amorphous In–Zn oxide (In:Zn = 1:5), from site to site", "method": "Plane-wave PAW DFT in our DFT code, at the one k-point (¼, ¼, ¼) and at the film's own fixed lattice. r²SCAN found the structures, with the middle of a smooth cutoff at 330 eV in the searches and then at 540 eV. HSE06, DD-PBE0 and HISS are single points at those structures, at 510 eV. DD-PBE0 has 1/ε∞ = 0.253 of exact exchange, by the film's calculated ε∞, and HISS is a double range-separated hybrid. An even number of electrons was relaxed without spin, and then tested for a lower magnetic state in r²SCAN, but not in the hybrids. \"HSE06, relaxed\" is no single point, but has each structure converged again in HSE06. At each charge DFT relaxed starting structures about the site. Where a first round of those gave a form of the wanted sort, with an even number of electrons, a learned potential proposed more. The lowest form of that sort was taken, which needn't be the lowest in the cell. Where hops were searched, it then settled, step by step, into any lower minimum that it reaches with its charge kept, either over less than 0.2 eV or, if that minimum is no hop away, by a way no higher than its lowest hop. The film wasn't annealed about it. Only the ion F⁻ was searched, between the film's atoms or in the place of an O that it pushes out. The first starts lay within about 3.5 Å of the chosen O, and were followed wherever they relaxed to. A hop moves the defect by over 1.5 Å, or changes which anions are bonded to each other. It keeps its charge all the way, and in r²SCAN has a barrier back of at least 0.15 eV. Ways on which the charge leaves for a band weren't aimed at, and don't count. A move of under 2.5 Å counts only if the ion both loses a metal and gains one. Changing places with an O was hardly searched. A hop may only cross the void that it's in, and leaving that can take several times as much, so the lowest doesn't show how mobile it is. A hop's barrier is r²SCAN's highest saddle over the start, with no zero-point energy or correction for images. Where it has several, those within 0.1 eV of that one were tested too, and some lower ones, as where its prefactor is large. Its rate adds the waiting time over any of them that lengthens the wait by a quarter or more in some method. An untested one may still be the slowest. A rate is along that one way, and counts no time in any minimum but the start. A hop's end may fall further. A single hop may be undone, so these aren't the activation energies of diffusion. Climbing-image nudged elastic bands (NEBs) ran towards the likeliest neighbouring minima. A saddle was sought at each hump, and any that converged was relaxed down both sides, until saddles, or NEBs with no hump, joined the two ends, or a few rounds had run. The lowest hops found are given, with each sort of end in turn. Rates are from harmonic transition-state theory with quantum modes and no thermal expansion, times Skodje and Truhlar's tunnelling factor for a parabolic barrier. A prefactor is one saddle's rate divided by exp(−barrier/kT), so it includes the zero-point energy, which the barrier leaves out. Every method's rate has r²SCAN's prefactor, in which any other mode within 15 cm⁻¹ of zero counts as 15. The modes are the whole cell's, at the lower cutoff. Structures and charges are r²SCAN's. A way that was still unjoined after a few rounds of NEBs was dropped, unless those put it under every joined hop, in which case more were run. In, Ga and Zn count as bonded to O, F or N within 2.65, 2.35 and 2.5 Å, and to Cl within 0.35 more. Two anions are bonded within 2.1 Å, or 2.3 with Cl. A metal's count of O leaves out an added O₂. Its bond to O is broken or made if it passes that length by 0.15 Å on both sides.", "film's_making": "The film is modelled by 6 cubic, periodic and stoichiometric cells of 150 atoms, with no surface and no hydrogen of their own. A learned potential cooled each from a melt, at 30 K/ps from 1,900 to 700 K, at no pressure. Most compositions were cooled more slowly, but those like this one then tend to crystallise. 2 more of this film's cells were dropped for beginning to crystallise. r²SCAN relaxed the cells to zero pressure, though a cube keeps a shear stress of about 1 GPa, and aged them: it put a vacancy (neutral, and +2) or a proton at each O, or a hydride beside each metal atom, relaxed, undid that and relaxed again, and kept any form that was over 0.04 eV lower with no O–O or metal–metal bond. A wider search can still find lower ones. A sputtered or ALD film isn't made so, and its structure may differ.", "known_errors": "At 14 sites of seven such defects in two compositions, r²SCAN's search was repeated with about twice the starts and paths. Two, of F and Cl in an O's place, found lower starts and hadn't ended. Of the others' 14 lowest barriers, eight stayed within 0.05 eV, and six fell, by 3 to 23%, so a lower hop is often missed. Converged again in cells four times as large, in r²SCAN at the lower cutoff, 13 barriers moved by 0.06 eV (root mean square; 4% of their mean), and one of them by about 20%. Another, which moves 26 atoms, didn't converge there. At the same structures, 94 r²SCAN barriers, none of them O₂'s, differed in VASP by 0.05 eV (root mean square; 4% of their mean), and the oxide ion's by 9%. Against the RPA at the same structures, 131 barriers of F, Cl, N₂ and the oxide ion differed by 8% in r²SCAN, 4% in HSE06, 5% in DD-PBE0 and 14% in HISS (root mean squares, over their mean of 1.3 eV). These defects' prefactors weren't tested, and nor was the harmonic approximation.", "lab_check": "We know of no measured barrier or rate that is surely this defect's, so these values are unchecked.", "cell": {"atoms": "In12 Zn60 O78", "side_Å": 12.24, "film's_density_g/cm³": 5.92}, "site": "cell 3, site 128, an O that was chosen at random, apart from its cell's others", "charges": [{"charge": "−1", "start": {"it_is": "a fluoride ion", "its_anions": [{"atom": "F", "its_metals_(and_how_many_O_each_has)": "Zn at 1.99 Å (3 O), Zn at 2.15 Å (4 O), Zn at 2.15 Å (4 O)", "Bader_charge_e": -0.79}]}, "search": "21 relaxations at neighbouring places, 28 NEBs and 34 saddles, some of which may be the same", "hops": [{"hop": "F moves to another place", "its_move_Å": 2.99, "its_metals": {"kept": "none", "lost": "Zn3", "gained": "Zn3"}, "saddles_on_the_way": 1, "film's_change": {"furthest_move": "F by 2.99 Å", "move_over_0.5_Å": "1 F, 3 O and 2 Zn", "bonds_broken": "1 Zn–O", "bonds_made": "3 Zn–O"}, "saddle": {"its_unstable_mode_moves_most": "F", "its_anions": [{"atom": "F", "its_metals_(and_how_many_O_each_has)": "Zn at 1.97 Å (4 O), Zn at 2.03 Å (4 O)", "Bader_charge_e": -0.8}], "atoms_within_3.5_Å_of_the_moving_F_xyz": "F 0.00 0.00 0.00; Zn -0.95 -1.73 -0.02; Zn 1.82 0.36 0.82; O 1.13 2.22 0.19; O -2.41 -0.37 -0.64; O 0.79 -2.65 -0.24; O 2.66 -0.22 -0.91; Zn -0.30 2.31 1.59; O 1.28 -0.79 2.41; Zn 1.44 -0.31 -2.48; Zn -1.78 0.41 -2.40; O -0.39 -0.69 -3.05; Zn -2.75 1.57 -0.21; Zn 0.64 2.59 -1.76; O -2.18 1.74 1.71; O -0.90 -2.91 1.73", "imaginary_wavenumber_cm⁻¹": 88}, "end": {"it_is": "a fluoride ion", "its_anions": [{"atom": "F", "its_metals_(and_how_many_O_each_has)": "Zn at 2.15 Å (4 O), Zn at 2.15 Å (4 O), Zn at 2.22 Å (4 O)", "Bader_charge_e": -0.81}]}, "end_over_the_start_eV": {"r²SCAN": 0.28, "HSE06": 0.35, "DD-PBE0": 0.36, "HISS": 0.6, "HSE06, relaxed": 0.34}, "barrier_eV": {"r²SCAN": 0.7, "HSE06": 0.77, "DD-PBE0": 0.77, "HISS": 0.99, "HSE06, relaxed": 0.76}, "barrier's_range_across_methods": {"eV": 0.29, "percent_of_their_mean": 36}, "zero-point_change_eV": -0.07, "rates": {"100 °C": {"prefactor_THz": 130.0, "log10_of_the_rate_per_second": {"r²SCAN": 4.7, "HSE06": 3.8, "DD-PBE0": 3.7, "HISS": 0.8, "HSE06, relaxed": 3.8}, "range_in_decades": 3.9}, "250 °C": {"prefactor_THz": 97.0, "log10_of_the_rate_per_second": {"r²SCAN": 7.3, "HSE06": 6.6, "DD-PBE0": 6.5, "HISS": 4.5, "HSE06, relaxed": 6.6}, "range_in_decades": 2.8}, "400 °C": {"prefactor_THz": 86.0, "log10_of_the_rate_per_second": {"r²SCAN": 8.7, "HSE06": 8.2, "DD-PBE0": 8.1, "HISS": 6.6, "HSE06, relaxed": 8.2}, "range_in_decades": 2.2}}}, {"hop": "F moves to another place", "its_move_Å": 3.28, "its_metals": {"kept": "Zn", "lost": "Zn2", "gained": "InZn2"}, "saddles_on_the_way": 3, "film's_change": {"furthest_move": "F by 3.28 Å", "move_over_0.5_Å": "1 F, 4 O and 2 Zn", "bonds_broken": "1 In–O and 4 Zn–O", "bonds_made": "6 Zn–O"}, "saddle": {"its_unstable_mode_moves_most": "F", "its_anions": [{"atom": "F", "its_metals_(and_how_many_O_each_has)": "Zn at 1.90 Å (3 O), Zn at 2.08 Å (4 O)", "Bader_charge_e": -0.81}], "atoms_within_3.5_Å_of_the_moving_F_xyz": "F 0.00 0.00 0.00; Zn 1.69 -0.88 -0.08; Zn -0.24 1.66 1.23; O -2.11 0.89 0.74; Zn -2.01 -1.14 1.19; O 1.00 -1.79 -1.69; In -2.22 0.79 -1.44; O 1.92 -0.77 1.85; Zn -0.85 -2.50 -0.93; O -0.50 1.99 -1.97; O -2.40 -1.32 -0.97; O 1.68 2.31 0.71; Zn 1.10 2.49 -1.13; Zn 0.41 -0.54 3.16; O 3.27 0.14 -0.75; O 0.19 1.43 3.13", "imaginary_wavenumber_cm⁻¹": 79}, "end": {"it_is": "a fluoride ion", "its_anions": [{"atom": "F", "its_metals_(and_how_many_O_each_has)": "Zn at 1.93 Å (3 O), In at 2.37 Å (5 O), Zn at 2.38 Å (4 O), Zn at 2.43 Å (4 O)", "Bader_charge_e": -0.81}]}, "end_over_the_start_eV": {"r²SCAN": 0.22, "HSE06": 0.17, "DD-PBE0": 0.17, "HISS": 0.14, "HSE06, relaxed": 0.18}, "barrier_eV": {"r²SCAN": 0.75, "HSE06": 0.78, "DD-PBE0": 0.78, "HISS": 0.86, "HSE06, relaxed": 0.78}, "barrier's_range_across_methods": {"eV": 0.11, "percent_of_their_mean": 14}, "zero-point_change_eV": -0.05, "rates": {"100 °C": {"prefactor_THz": 140.0, "log10_of_the_rate_per_second": {"r²SCAN": 4.0, "HSE06": 3.7, "DD-PBE0": 3.7, "HISS": 2.5, "HSE06, relaxed": 3.7}, "range_in_decades": 1.5}, "250 °C": {"prefactor_THz": 120.0, "log10_of_the_rate_per_second": {"r²SCAN": 6.9, "HSE06": 6.6, "DD-PBE0": 6.6, "HISS": 5.8, "HSE06, relaxed": 6.6}, "range_in_decades": 1.1}, "400 °C": {"prefactor_THz": 110.0, "log10_of_the_rate_per_second": {"r²SCAN": 8.4, "HSE06": 8.2, "DD-PBE0": 8.2, "HISS": 7.6, "HSE06, relaxed": 8.2}, "range_in_decades": 0.9}}}], "barriers_of_the_other_hops_that_were_found,_in_r²SCAN_at_the_lower_cutoff_eV": [1.23, 1.38, 1.4, 1.66]}], "note_on_the_runs": "A run of rough relaxations has up to four, with the time of all and the steps of the longest.", "run_times": ["rough r²SCAN relaxations of a search, in our DFT code, 6 runs (151 atoms): 465 to 1,295 s each on 4 vCPUs (Intel Xeon).", "rough r²SCAN bands, with their saddles and descents, in our DFT code, 28 runs (151 atoms): 158 to 4,642 s each on 4 vCPUs (AMD EPYC, Intel Xeon).", "r²SCAN saddle search and single point, in our DFT code, 2 runs (151 atoms): 487 to 523 s each on 8 vCPUs (Intel Xeon).", "single points in HSE06, DD-PBE0, HISS, with the search for lower states, in our DFT code, 4 runs (151 atoms): 38 to 49 s each on one H100.", "HSE06 saddle search and single point, in our DFT code, 2 runs (151 atoms): 23 to 24 s each on one H100.", "r²SCAN relaxation and single point, in our DFT code, 2 runs (151 atoms): 227 to 406 s each on 8 vCPUs (Intel Xeon).", "HSE06 relaxation and single point, in our DFT code, 2 runs (151 atoms): 30 to 36 s each on one H100.", "the whole cell's rough r²SCAN force constants, by finite differences, in our DFT code, 3 runs (151 atoms): 156 to 192 s each on one H100."]}